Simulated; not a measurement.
{"material": "P4₂/mnm GeO₂(110) on F-43m GaSb(110)", "family": "junctions of semiconductors and insulators", "design": {"substrate": "GaSb", "film": "GeO2", "fit": 1}, "method": "One abrupt interface between two stoichiometric slabs in vacuum, at 0 K, with the film strained to the substrate. Indices are on the axes of each space group's standard setting. Each crystal was relaxed beforehand in r²SCAN+rVV10 in VASP. The learned potential PET-MAD ranked its faces and endings, and with D3 chose the arrangement, and but for magnetic metals and some other magnets set the film's thinning and inner displacements and each slab's far face, which DFT holds as they are. r²SCAN+rVV10 in our DFT code (PAW, 480 eV, dipole correction) relaxed up to 6 Å on each side of the interface, and the same atoms of each slab alone, for up to three pairs of endings. The values are those of the pair with the highest work of separation less the cost of its two cuts, which is the potential's less what the bare slabs gain in DFT. Band edges are those of the unstrained bulk crystals in HSE06, plus any spin–orbit shift from r²SCAN in VASP, lined up by the atoms' potentials in each slab's middle, and followed to the interface along any field there.", "check_against_measurements": {"summary": "The valence offsets were compared with published measurements on 103 pairs, whatever face was measured, and the conduction offsets on 40, many of them derived from measured gaps. They were 0.91 and 0.93 eV off (root mean square). Half of the valence offsets were within 0.38 eV, but 19 missed by over 1 eV, and the worst by 3.9 eV. Sorted afterwards, those with a face that is said to be made neutral by a partly filled plane, or with a warning of a field, did no better than predicting no change, and those with a gap of over 6 eV were about 1.2 eV off. The work and the dipole are unchecked. About a fifth of the library was added after this comparison: most of its magnets, ordered alloys and semimetals, every crystal of over 24 atoms, and those with Pr, Nd or a noble gas.", "properties": {"valence offset": {"bar": "missed, with a mean error in a change of 0.92 eV, against a bar of 0.35 and 1.76 for predicting no change", "least_change_taken_as_resolved": "0.95 eV"}, "conduction offset": {"bar": "missed, with a mean error in a change of 0.70 eV, against a bar of 0.35 and 1.42 for predicting no change", "least_change_taken_as_resolved": "0.95 eV"}}}, "known_limit": "Our DFT code often warns that a k-mesh, which is shifted off Γ, lacks the crystal's symmetry. For 107 bulk crystals with that warning, the HSE06 gaps were within 0.1 eV of VASP's. Its effect on the slabs is untested.", "warnings": ["Nothing tests how far the two crystals would react in time, or whether this interface could be grown. Other faces, endings or oxygen contents can give very different values."], "caution": "Some of these results are doubtful; see the notes after them.", "substrate": {"formula": "GaSb", "space_group": "F-43m", "lattice_lengths_A": [6.11, 6.11, 6.11], "face": "(110)", "cells_in_the_ending": 1, "outer_planes_before_relaxing": "GaSb, GaSb at 2.2 Å", "on_the_relaxed_bare_face": "each element's outermost atom lies at a depth of 0.0 Å for Sb and 0.8 Å for Ga", "hse06_gap_eV": 0.61, "r2scan_rvv10_gap_without_spin_orbit_coupling_eV": 0.49, "spin_orbit_coupling_included": true, "bare_ionisation_energy_eV": 4.56, "bare_electron_affinity_eV": 3.95}, "film": {"formula": "GeO2", "space_group": "P4_2/mnm", "lattice_lengths_A": [4.4, 4.4, 2.875], "face": "(110)", "cells_in_the_ending": 1, "outer_planes_before_relaxing": "O, Ge₂O₂ at 1.2 Å, O at 2.4 Å", "on_the_relaxed_bare_face": "each element's outermost atom lies at a depth of 0.0 Å for O and 1.1 Å for Ge", "note": "The lattice lengths are the unstrained crystal's, and the bare levels the strained film's.", "hse06_gap_eV": 3.75, "r2scan_rvv10_gap_without_spin_orbit_coupling_eV": 2.51, "spin_orbit_coupling_included": true, "bare_ionisation_energy_eV": 9.44, "bare_electron_affinity_eV": 5.69}, "fit": "3 cells of GeO₂(110) on 2 of GaSb(110), with [1-10] along [001], in 52.8 Å² and 152 atoms; the film is strained by +0.2% and −1.8% in the plane and +0.1% along its normal", "values": {"valence_offset_eV": -3.67, "conduction_offset_eV": -0.54, "work_of_separation_J_per_m2": 1.09, "shortest_distance_across_A": 1.98, "interface_dipole_eV": 1.2, "alignment": "staggered (type II), with the lower conduction edge in GeO₂ and the higher valence edge in GaSb"}, "standard_errors": {"valence_offset_eV": 0.2, "conduction_offset_eV": 0.2, "interface_dipole_eV": 0.2}, "definitions": {"valence_offset_eV": "The film's valence edge less the substrate's.", "conduction_offset_eV": "The film's conduction edge less the substrate's.", "work_of_separation_J_per_m2": "The energy to part the interface into two relaxed slabs, with the film still strained.", "shortest_distance_across_A": "The shortest distance between an atom of the substrate and one of the film.", "interface_dipole_eV": "How far joining raises the film's levels against the substrate's, from where a common vacuum level puts them.", "standard_errors": "Rough allowances for tied endings, a field in a slab, charge in r²SCAN's bands or a semimetal's gap on the k-mesh. They aren't statistical, and leave out the method's own error."}, "search": ["the learned potential PET-MAD, with D3's dispersion, relaxed 32 placings, and has a work of separation of 0.96 J/m² for this one", "GaSb ends, before relaxing and in one cell of its face, in GaSb, GaSb at 2.2 Å", "GeO₂ ends, before relaxing and in one cell of its face, in O, Ge₂O₂ at 1.2 Å, O at 2.4 Å"], "other_endings": [], "bonding": "shortest distance across 1.98 Å (O–Ga, the film's atom first); contacts within 1.17 times their covalent radii and 0.7 Å of both atoms' shortest: O–Ga 3.8 per nm² at 1.98 Å, Ge–Sb 1.9 per nm² at 2.70 Å", "structure": {"cell_A": [[0.0, 6.11, 0.0], [-8.64, 0.0, 0.0], [0.0, 0.0, 56.0]], "symbols": "Ga Sb Ga Sb Ga Sb Ga Sb Ga Sb Ga Sb Ga Sb Ga Sb Ga Sb Ga Sb Ga Sb Ga Sb Ga Sb Ga Sb Ga Sb Ga Sb Ga Sb Ga Sb Ga Sb Ga Sb Ga Sb Ga Sb O Ge Ge O O O O Ge Ge O O O O Ge Ge O O O O Ge Ge O O O O Ge Ge O O O O Ge Ge O O O O Ge Ge O O O O Ge Ge O O O O Ge Ge O O O O Ge Ge O O O O Ge Ge O O O O Ge Ge O O O O Ge Ge O O O O Ge Ge O O O O Ge Ge O O O O Ge Ge O O O O Ge Ge O O O O Ge Ge O O O", "substrate_atoms": 44, "positions_from_the_learned_potential_A": [[-0.01, 0.46, 7.98], [-2.17, 1.74, 7.2], [-2.16, 3.03, 9.54], [-8.64, 4.57, 9.67], [-4.32, 0.01, 11.81], [-2.16, 1.55, 11.77], [-2.16, 3.05, 13.96], [-4.32, 4.58, 13.96], [-4.32, 0.0, 16.12], [-2.16, 1.53, 16.12], [-2.16, 3.05, 18.28], [-4.32, 4.58, 18.28], [-4.32, 0.0, 20.44], [-2.16, 1.53, 20.44], [-2.16, 3.05, 22.6], [-4.32, 4.58, 22.6], [-4.38, 6.11, 24.78], [-2.16, 1.47, 24.68], [-2.17, 3.03, 26.77], [-4.32, 4.54, 26.9], [-4.06, 0.05, 28.99], [-2.17, 1.84, 29.03], [-4.33, 0.46, 7.98], [-6.49, 1.74, 7.2], [-6.48, 3.03, 9.54], [-4.32, 4.57, 9.67], [-8.64, 0.01, 11.81], [-6.48, 1.55, 11.77], [-6.48, 3.05, 13.96], [0.0, 4.58, 13.96], [0.0, 0.0, 16.12], [-6.48, 1.53, 16.12], [-6.48, 3.05, 18.28], [0.0, 4.58, 18.28], [0.0, 0.0, 20.44], [-6.48, 1.53, 20.44], [-6.48, 3.05, 22.6], [0.0, 4.58, 22.6], [-8.59, 6.1, 24.78], [-6.49, 1.59, 24.81], [-6.49, 3.03, 27.12], [-0.02, 4.54, 26.9], [-0.28, 0.06, 28.99], [-6.49, 1.29, 29.12], [-0.72, 2.09, 48.8], [-0.71, 5.15, 47.4], [-2.16, 2.09, 47.73], [-2.15, 4.01, 47.7], [-2.15, 0.17, 47.7], [-0.71, 2.09, 46.35], [-0.71, 5.15, 45.61], [-0.71, 2.09, 44.48], [-2.15, 5.15, 44.37], [-2.15, 0.89, 44.42], [-2.15, 3.29, 44.42], [-0.71, 5.15, 43.21], [-0.71, 2.09, 42.52], [-0.71, 5.15, 41.31], [-2.15, 2.09, 41.31], [-2.15, 3.96, 41.31], [-2.15, 0.23, 41.31], [-0.71, 2.09, 40.09], [-0.71, 5.15, 39.41], [-0.71, 2.09, 38.19], [-2.15, 5.15, 38.19], [-2.15, 0.9, 38.19], [-2.15, 3.28, 38.19], [-0.71, 5.15, 36.98], [-0.71, 2.09, 36.3], [-0.72, 5.15, 35.08], [-2.15, 2.1, 35.18], [-2.15, 3.96, 35.08], [-2.15, 0.23, 35.04], [-0.73, 2.12, 33.93], [-0.73, 5.09, 33.13], [-0.71, 2.09, 32.16], [-2.15, 5.14, 31.87], [-2.15, 0.92, 31.95], [-2.15, 3.25, 31.88], [-0.69, 5.18, 30.66], [-3.6, 2.09, 48.8], [-3.59, 5.15, 47.4], [-5.04, 2.09, 47.73], [-5.03, 4.01, 47.7], [-5.03, 0.17, 47.7], [-3.59, 2.09, 46.35], [-3.59, 5.15, 45.61], [-3.59, 2.09, 44.48], [-5.03, 5.15, 44.37], [-5.03, 0.89, 44.42], [-5.03, 3.29, 44.42], [-3.59, 5.15, 43.21], [-3.59, 2.09, 42.52], [-3.59, 5.15, 41.31], [-5.03, 2.09, 41.31], [-5.03, 3.96, 41.31], [-5.03, 0.23, 41.31], [-3.59, 2.09, 40.09], [-3.59, 5.15, 39.41], [-3.59, 2.09, 38.19], [-5.03, 5.15, 38.19], [-5.03, 0.9, 38.19], [-5.03, 3.28, 38.19], [-3.59, 5.15, 36.98], [-3.59, 2.09, 36.3], [-3.59, 5.15, 35.08], [-5.06, 2.1, 35.09], [-5.03, 3.95, 35.08], [-5.03, 0.23, 35.05], [-3.57, 2.12, 33.92], [-3.58, 5.09, 33.13], [-3.59, 2.09, 32.15], [-5.05, 5.11, 31.92], [-4.95, 0.89, 31.97], [-4.97, 3.23, 31.81], [-3.62, 5.18, 30.65], [-6.48, 2.09, 48.8], [-6.47, 5.15, 47.4], [-7.92, 2.09, 47.73], [-7.91, 4.01, 47.7], [-7.91, 0.17, 47.7], [-6.47, 2.09, 46.35], [-6.47, 5.15, 45.61], [-6.47, 2.09, 44.48], [-7.91, 5.15, 44.37], [-7.91, 0.89, 44.42], [-7.91, 3.29, 44.42], [-6.47, 5.15, 43.21], [-6.47, 2.09, 42.52], [-6.47, 5.15, 41.31], [-7.91, 2.09, 41.31], [-7.91, 3.96, 41.31], [-7.91, 0.23, 41.31], [-6.47, 2.09, 40.09], [-6.47, 5.15, 39.41], [-6.47, 2.09, 38.19], [-7.91, 5.15, 38.19], [-7.91, 0.9, 38.19], [-7.91, 3.28, 38.19], [-6.47, 5.15, 36.98], [-6.47, 2.09, 36.3], [-6.47, 5.14, 35.08], [-7.88, 2.09, 35.09], [-7.92, 3.95, 35.08], [-7.92, 0.23, 35.05], [-6.47, 2.11, 33.8], [-6.47, 5.09, 33.2], [-6.47, 2.04, 31.76], [-7.9, 5.11, 31.92], [-7.99, 0.89, 31.97], [-7.98, 3.23, 31.8], [-6.47, 5.14, 30.78]], "relaxed_positions_A": [[-0.01, 0.46, 7.98], [-2.17, 1.74, 7.2], [-2.16, 3.03, 9.54], [-8.64, 4.57, 9.67], [-4.32, 0.01, 11.81], [-2.16, 1.55, 11.77], [-2.16, 3.05, 13.96], [-4.32, 4.58, 13.96], [-4.32, 0.0, 16.12], [-2.16, 1.53, 16.12], [-2.16, 3.05, 18.28], [-4.32, 4.58, 18.28], [-4.32, 0.0, 20.44], [-2.16, 1.53, 20.44], [-2.16, 3.05, 22.6], [-4.32, 4.58, 22.6], [-4.37, 6.12, 24.76], [-2.16, 1.46, 24.69], [-2.16, 3.05, 26.75], [-4.3, 4.56, 26.9], [-4.05, 0.04, 28.98], [-2.16, 1.85, 29.05], [-4.33, 0.46, 7.98], [-6.49, 1.74, 7.2], [-6.48, 3.03, 9.54], [-4.32, 4.57, 9.67], [-8.64, 0.01, 11.81], [-6.48, 1.55, 11.77], [-6.48, 3.05, 13.96], [0.0, 4.58, 13.96], [0.0, 0.0, 16.12], [-6.48, 1.53, 16.12], [-6.48, 3.05, 18.28], [0.0, 4.58, 18.28], [0.0, 0.0, 20.44], [-6.48, 1.53, 20.44], [-6.48, 3.05, 22.6], [0.0, 4.58, 22.6], [-8.59, 6.11, 24.76], [-6.48, 1.59, 24.81], [-6.48, 3.07, 27.06], [-0.02, 4.56, 26.9], [-0.26, 0.05, 28.99], [-6.48, 1.31, 29.06], [-0.71, 2.07, 48.77], [-0.71, 5.12, 47.37], [-2.15, 2.07, 47.7], [-2.15, 3.98, 47.67], [-2.15, 0.15, 47.68], [-0.71, 2.06, 46.33], [-0.71, 5.12, 45.58], [-0.71, 2.07, 44.46], [-2.15, 5.12, 44.34], [-2.15, 0.86, 44.4], [-2.15, 3.27, 44.4], [-0.71, 5.12, 43.18], [-0.71, 2.07, 42.5], [-0.71, 5.12, 41.28], [-2.15, 2.07, 41.28], [-2.15, 3.93, 41.28], [-2.15, 0.2, 41.28], [-0.71, 2.07, 40.07], [-0.71, 5.12, 39.39], [-0.71, 2.07, 38.17], [-2.15, 5.12, 38.17], [-2.15, 0.88, 38.17], [-2.15, 3.26, 38.17], [-0.71, 5.12, 36.95], [-0.71, 2.07, 36.27], [-0.71, 5.12, 35.03], [-2.15, 2.07, 35.13], [-2.15, 3.93, 35.06], [-2.15, 0.2, 35.03], [-0.72, 2.09, 33.89], [-0.72, 5.07, 33.12], [-0.71, 2.06, 32.1], [-2.15, 5.12, 31.84], [-2.15, 0.89, 31.96], [-2.15, 3.24, 31.9], [-0.69, 5.15, 30.65], [-3.59, 2.07, 48.77], [-3.59, 5.12, 47.37], [-5.03, 2.07, 47.7], [-5.03, 3.98, 47.67], [-5.03, 0.15, 47.68], [-3.59, 2.06, 46.33], [-3.59, 5.12, 45.58], [-3.59, 2.07, 44.46], [-5.03, 5.12, 44.34], [-5.03, 0.86, 44.4], [-5.03, 3.27, 44.4], [-3.59, 5.12, 43.18], [-3.59, 2.07, 42.5], [-3.59, 5.12, 41.28], [-5.03, 2.07, 41.28], [-5.03, 3.93, 41.28], [-5.03, 0.2, 41.28], [-3.59, 2.07, 40.07], [-3.59, 5.12, 39.39], [-3.59, 2.07, 38.17], [-5.03, 5.12, 38.17], [-5.03, 0.88, 38.17], [-5.03, 3.26, 38.17], [-3.59, 5.12, 36.95], [-3.59, 2.07, 36.27], [-3.59, 5.12, 35.03], [-5.06, 2.07, 35.04], [-5.03, 3.93, 35.07], [-5.03, 0.2, 35.04], [-3.58, 2.09, 33.89], [-3.58, 5.07, 33.12], [-3.59, 2.06, 32.1], [-5.04, 5.09, 31.89], [-4.97, 0.87, 31.94], [-4.98, 3.21, 31.8], [-3.62, 5.15, 30.64], [-6.47, 2.07, 48.77], [-6.47, 5.12, 47.37], [-7.91, 2.07, 47.7], [-7.91, 3.98, 47.67], [-7.91, 0.15, 47.68], [-6.47, 2.06, 46.33], [-6.47, 5.12, 45.58], [-6.47, 2.07, 44.46], [-7.91, 5.12, 44.34], [-7.91, 0.86, 44.4], [-7.91, 3.27, 44.4], [-6.47, 5.12, 43.18], [-6.47, 2.07, 42.5], [-6.47, 5.12, 41.28], [-7.91, 2.07, 41.28], [-7.91, 3.93, 41.28], [-7.91, 0.2, 41.28], [-6.47, 2.07, 40.07], [-6.47, 5.12, 39.39], [-6.47, 2.07, 38.17], [-7.91, 5.12, 38.17], [-7.91, 0.88, 38.17], [-7.91, 3.26, 38.17], [-6.47, 5.12, 36.95], [-6.47, 2.07, 36.27], [-6.47, 5.12, 35.04], [-7.88, 2.07, 35.04], [-7.92, 3.93, 35.07], [-7.92, 0.2, 35.05], [-6.47, 2.08, 33.79], [-6.47, 5.07, 33.18], [-6.47, 2.03, 31.66], [-7.89, 5.09, 31.89], [-7.98, 0.86, 31.94], [-7.97, 3.22, 31.8], [-6.47, 5.09, 30.76]], "largest_force_eV_per_A": 0.143}, "notes_on_the_results": {"warnings": ["In r²SCAN's narrower gaps the two crystals' bands overlap, so charge that passes between them may make the offsets too small."]}, "run_times": ["structure search with the learned potential PET-MAD and D3 (152 atoms): 496 s on 16 vCPUs (Intel Xeon).", "r²SCAN+rVV10 potentials and edges of a bulk crystal in our DFT code, 2 runs (2 to 6 atoms): 4 s each on 16 vCPUs (AMD EPYC).", "HSE06 band edges of a bulk crystal in our DFT code, 2 runs (2 to 6 atoms): 5 to 8 s each on 16 vCPUs (AMD EPYC).", "r²SCAN+rVV10 relaxation of a slab in our DFT code, 3 runs (44 to 152 atoms): 31 to 1,439 s each on 16 vCPUs (AMD EPYC).", "r²SCAN+rVV10 single point of a slab in our DFT code, 3 runs (44 to 152 atoms): 44 to 319 s each on 16 vCPUs (AMD EPYC, Intel Xeon)."]}